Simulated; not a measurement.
{"reaction": "MoBr4 + SiH4 → MoH(SiH3)Br4", "what": "Oxidative addition in the gas: the metal inserts into the Si–H bond of SiH4.", "about": "One reaction of two uncharged molecules in the gas. The first is a precursor for atomic layer or chemical vapour deposition, a fragment of one or the product of its earlier exchanges, and the other a co-reactant, etchant, by-product or radical that it may meet. Such reactions run where doses overlap, and are only analogues of those on a surface. The reaction was listed by rule, so the same pair may react faster in another way, and its molecules may never have been made. Each is taken as a monomer, though some, such as BH3 and many of Al's, dimerise. Formulas show which atoms are joined, and no multiple bonds.", "method": {"program": "PySCF 2.15.1, in Gaussian basis sets with density fitting. Elements beyond Kr have scalar-relativistic core potentials, and lighter ones no relativity.", "search": "The learned potential OrbMol-v2 searched each molecule's shapes, conformers and spins. It sought the path from random guesses with the bonds half made, and by drawing the free molecules together, and followed each saddle down on both sides. Isomers of one complex are taken to interconvert freely.", "structures": "The lowest few forms of each molecule and the lowest path's saddles were relaxed in ωB97X-D3(BJ), in def2-TZVP with def2-SVP on C and H. So were that path's intermediates, and the reactants' complex and the deepest one where the potential binds them by over 34 kJ/mol, in one whole spin. That functional also gave the harmonic vibrations (by finite differences), the dipoles, the Mayer bond orders and the Hirshfeld charges, whose free atoms are spherical, spin-restricted Hartree–Fock ones. A structure that is marked as repeated is ωB97X-V's instead, as are its vibrations.", "energies": "Single points on those structures in def2-TZVPD, with no counterpoise correction. ωB97M-V is the main method, and each molecule has the spin that is lowest in it. Open shells are unrestricted, and so is a singlet saddle, pair's complex or molecule with a partly filled d shell, where ωB97X-D3(BJ) finds that lower. Those states were tested for stability only in that functional, from which the others start. The d⁰ molecules of Cr, Ru and Os were tested too, unless a doubt says otherwise, but are taken as open shells only where all four functionals prefer that by 8 kJ/mol or more, since exact exchange favours it. Other singlet molecules are restricted and untested. r²SCAN has no exact exchange, and usually puts barriers too low. Spin–orbit coupling is left out, but for the levels of free O, OH and halogen atoms, which are from separate first-order PBE0 runs in our DFT code.", "CCSD(T)": "On restricted Hartree–Fock orbitals with a frozen core, in def2-TZVPP, plus MP2's change on going to def2-QZVPP. It isn't extrapolated to a complete basis. Transition metals' outer s and p shells, and the d shells of Ga to Br and In to I, are correlated in these valence bases with no counterpoise correction, which overbinds their saddles and complexes (by up to 26 kJ/mol, or 39%, in a few tests in MP2).", "thermal_terms": "Ideal gases at 1 bar, of rigid rotors with unscaled harmonic vibrations, each in one conformer. The entropy of modes under about 100 cm⁻¹ is damped by Grimme's formula. All the methods share these terms."}, "known_errors": ["Against measurements on small molecules, ωB97M-V missed three of our five marks. Its reaction enthalpies are off by 7 kJ/mol on average (8%) in 27 cases with no transition metal, which passed, and by 20 (24%) in 14 with one, which missed. Its 16 rates of abstraction are off threefold on average, which passed. Its 12 other rates are off twentyfold, and their changes between like cases by 106%, which missed. The worst are its only two of transition metals: Ti(NMe2)4 with NH3 is ten million times too slow, for no known reason, and Fe(CO)4 with H2, which changes spin, 20,000 times too fast. Its 20 activation energies are off by 7 kJ/mol (42%), which missed. In that order CCSD(T), which lacks that Ti case, is off by 6%, 16%, elevenfold, eightfold and 21%. Four more cases have no calculated rate. Nearly all the rates are of silanes and germanes, and none is of Mo, W, Ru, Rh or Ir, nor of an exchange between centres, a silylation, an addition to an oxo or a transfer of O.", "In 47 random cases with a rate, most of them small, a separate search from other random starts gave one over ten times higher in 1 (2%), by 300,000 times, and over ten times lower in 2.", "DFT refines only the potential's lowest saddle for a stage, unless that fails. "], "molecules": {"MoBr4": {"spin": "triplet", "other_spins_over_it_kJ_mol": {"singlet, as one determinant that mixes spins (⟨S²⟩ is 1.00 in ωB97M-V), so the pure spin's gap can be twice this": {"ωB97M-V": 33.7, "PW6B95-D3(BJ)": 31.6, "PBE0-D3(BJ)": 34.6, "r²SCAN-D4": 41.5}}, "charges_e": ["Mo +0.49"], "dipole_D": 0.0, "symmetry_number": 12}, "SiH4": {"spin": "singlet", "reacting_bonds": ["Si–H 1.48 Å, order 0.96"], "charges_e": ["Si +0.29"], "dipole_D": 0.0, "symmetry_number": 12}, "MoH(SiH3)Br4": {"spin": "singlet", "reacting_bonds": ["Mo–Si 2.53 Å, order 0.82", "Mo–H 1.62 Å, order 0.81"], "charges_e": ["Mo +0.48"], "dipole_D": 0.8, "symmetry_number": 1}}, "the_parted_bond_in_the_product": "Si–H 2.16 Å, order 0.08", "reaction_enthalpy_at_298_K_kJ_mol": {"ωB97M-V": 131.1, "PW6B95-D3(BJ)": 110.8, "PBE0-D3(BJ)": 110.7, "r²SCAN-D4": 112.9, "CCSD(T)": 102.7, "range": "28.4 kJ/mol, 25% of their mean size", "signs": "agree"}, "of_which_zero_point_kJ_mol": 9.5, "reaction_entropy_at_298_K_J_mol_K": -142.7, "ωB97M-V_reaction_free_energy_at_1_bar_kJ_mol": {"100 °C": 184.4, "200 °C": 198.4, "300 °C": 212.1, "400 °C": 225.7}, "paths": [{"whole_spin": "singlet", "tries": 216, "path": "The lowest found, which DFT didn't confirm whole, so it has no rate. A lower one may exist.", "stages": [{"repeated": "So it was repeated in ωB97X-V, which gave any structure and vibrations here.", "no_saddle_in_DFT": "The potential has one between the reactants' complex and the product. DFT converged one from it, but its descents didn't reach those minima.", "electronic_energy_of_the_potentials_saddle_over_the_free_reactants_kJ_mol": {"ωB97M-V": 102.4, "PW6B95-D3(BJ)": 86.5, "PBE0-D3(BJ)": 84.6, "r²SCAN-D4": 85.2, "range": "17.8 kJ/mol, 20% of their mean size", "signs": "agree"}}]}, {"whole_spin": "triplet", "tries": 240, "path": "None was found, which doesn't show that the reaction is slow.", "lowest_complexes_found": [{"what": "the reactants' complex", "enthalpy_over_the_free_reactants_at_298_K_kJ_mol": {"ωB97M-V": -5.8, "PW6B95-D3(BJ)": -8.4, "PBE0-D3(BJ)": -9.7, "r²SCAN-D4": -1.3, "range": "8.4 kJ/mol, of values near zero", "signs": "too near zero to tell"}, "entropy_at_298_K_J_mol_K": -122.3, "parting": ["Si–H 1.51 Å, order 0.68"], "forming": ["Mo–Si 3.16 Å, order 0.19", "Mo–H 1.98 Å, order 0.24"], "charge_on_the_first_reactants_atoms_e": -0.05, "spin_on_them": 1.97}]}], "doubts": ["Some of these results are doubtful; see the notes after them."], "notes_on_the_results": {"doubts": ["In ωB97X-D3(BJ) MoH(SiH3)Br4 has a singlet form at least 39 kJ/mol lower, in which a new H–Si bond has formed, so it may not last."]}, "run_times": ["search over shapes, conformers and spins, with the learned potential OrbMol-v2, 3 runs (5 to 10 atoms): 13 to 35 s each on 4 vCPUs (AMD EPYC, Intel Xeon).", "ωB97X-D3(BJ) relaxations and vibrations, and single points in four functionals, in PySCF (5 atoms): 6,673 s on 16 vCPUs (Intel Xeon).", "ωB97X-D3(BJ) relaxations and vibrations, and single points in four functionals, in PySCF (5 atoms): 24 s on 4 vCPUs (AMD EPYC).", "ωB97X-D3(BJ) relaxations and vibrations, and single points in four functionals, in PySCF (10 atoms): 4,059 s on 8 vCPUs (AMD EPYC).", "search for a reaction's path, with the learned potential OrbMol-v2, 4 runs (10 atoms): 180 to 457 s each on 16 vCPUs (AMD EPYC).", "ωB97X-D3(BJ) saddle search and vibrations, and single points in four functionals, in PySCF (10 atoms): 7,516 s on 8 vCPUs (AMD EPYC).", "ωB97X-V saddle search and vibrations, and single points in four functionals, in PySCF (10 atoms): 24,377 s on 32 vCPUs (AMD EPYC).", "ωB97X-D3(BJ) relaxation of a complex, its vibrations, and single points in four functionals, in PySCF (10 atoms): 4,696 s on 8 vCPUs (AMD EPYC).", "CCSD(T) in a triple-zeta basis, and MP2 in that and a quadruple-zeta one, in PySCF, 2 runs (5 to 10 atoms): 3,244 to 3,572 s each on 32 vCPUs (Intel Xeon).", "CCSD(T) in a triple-zeta basis, and MP2 in that and a quadruple-zeta one, in PySCF (5 atoms): 38 s on 4 vCPUs (AMD EPYC)."]}